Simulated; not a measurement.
{"formula": "CaNiRhAs2", "space_group": "P4/nmm", "property": "plasma frequency and Fermi velocity", "method": {"name": "r²SCAN", "program": "The DFT code and BoltzTraP2 26.3.1", "known_error": "In our tests on 28 metals, its plasma frequencies missed the measured ones by 13% in the median and were mostly too high, most of all in the magnets Fe and FeSn, at 1.7 and 2.6 times the measured."}, "notes": ["BoltzTraP2 interpolated the bands from 765 irreducible k-points. The sums over the Fermi surface are at 300 K, without spin–orbit coupling. The plasma frequency is Drude's, unscreened. All electrons are taken to have one mean free path λ, which isn't calculated. Correlations that make electrons heavier are left out."], "structure": {"origin_choice": 2, "cell": {"a": 4.159, "c": 9.699}, "sites": [["Ca", "2c", 0.25, 0.25, 0.2589], ["Ni", "2c", 0.25, 0.25, 0.6181], ["Rh", "2a", 0.75, 0.25, 0], ["As", "2b", 0.75, 0.25, 0.5], ["As", "2c", 0.25, 0.25, 0.8564]], "relaxed_in": "r²SCAN", "starting_structure": "a guess, made by putting other elements into another crystal's structure, and relaxing or resizing it with learned potentials"}, "values": {"plasma_frequency_eV": 3.75, "rms_fermi_velocity_1e5_m_per_s": 3.74, "resistivity_times_mean_free_path_1e-16_ohm_m2": 15.0, "lowest_plasma_frequency_eV": 2.55, "highest_plasma_frequency_eV": 4.22, "resistivity_times_mean_free_path_along_best_axis_1e-16_ohm_m2": 11.9, "resistivity_times_mean_free_path_along_worst_axis_1e-16_ohm_m2": 30.9}, "ground_state": {"method": "r²SCAN", "program": "dft", "energy_above_hull_meV_per_atom": 0, "magnetic_order": "none"}, "notes_on_the_results": {"notes": ["The plasma frequency is 4.22 eV in the ab plane and 2.55 along c, with a root mean square of 3.75. On their own k-mesh, these sums have 0.64 states per eV and atom at the Fermi level.", "The resistivity times λ is 11.9 × 10⁻¹⁶ Ω m² in the ab plane and 30.9 along c, with a harmonic mean of 15.0."]}, "run_times": {"this_property": ["r²SCAN single point with band energies (10 atoms, 256 k-points, bands at 56 k-points): 18 s on 4 vCPUs (AMD EPYC).", "r²SCAN single point with band energies, 6 runs (10 atoms, 256 k-points): from 10 s (bands at 126 k-points) to 26 s (bands at 320 k-points) on 16 vCPUs (AMD EPYC), summing to 1.7 min.", "BoltzTraP2, band interpolation and Boltzmann transport, 4 runs (10 atoms): from 4 s (6 bands, 56 irreducible k-points) to 8 s (7 bands, 765 irreducible k-points) on 4 vCPUs (AMD EPYC), summing to 23 s.", "Together these used 30 vCPU-minutes."]}}